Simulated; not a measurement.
{"formula": "HfNiCuSi2", "space_group": "I-4m2", "property": "orbital make-up of the electronic states", "method": {"name": "r²SCAN, with Löwdin's projections of the states", "program": "our DFT code", "known_error": "In our tests on 61 crystals, our DFT code and VASP agreed within 0.05 eV on a centre and 1 point on a share nine times in ten, but another choice of orbitals often changes a share by 10 to 60% of itself, and typically moves a centre by 0.1 eV, or by 0.3 for an early metal's d and 0.7 for a metal's p."}, "notes": ["Our DFT code projects the states on free atoms' orbitals, made orthogonal by Löwdin's method, and our own script averages over energy, so counts and shares are approximate.", "A shell's centre is the mean energy of the middle 80% of its filled states, over all its element's atoms, and its marks are the means around their 10% and 90% points. Its count includes its share of the bonds, so a formally empty shell has one too.", "Energies are from the Fermi level, and states are counted down to −12 eV, or −17 for Hf 5d and Si 3p. A shell may have gaps between its marks, so its centre is a mean and needn't be a level. Weight in a distant band can pull a mark far out, and the centre too.", "Densities of states are of both spins, and are converged to about 5%, except beside narrow peaks and in dips. Those at the Fermi level are averaged over about 0.1 eV, so beside a steep edge they take in its tail.", "The rest of the states lies in shells that aren't named, such as most elements' outer s, or in no orbital, as between the atoms. Most metals' empty p shells aren't projected on, so their neighbours' counts and shares take in part of that weight.", "These states are calculated without spin–orbit coupling, which would split Hf 5d."], "structure": {"cell": {"a": 3.706, "c": 9.927}, "sites": [["Hf", "2a", 0, 0, 0], ["Ni", "2c", 0, 0.5, 0.25], ["Cu", "2d", 0, 0.5, 0.75], ["Si", "4e", 0, 0, 0.3848]], "relaxed_in": "r²SCAN", "starting_structure": "a guess, made by putting other elements into another crystal's structure, and relaxing or resizing it with learned potentials"}, "values": {"filled_shells": {"Hf 5d": {"electrons_per_atom": 3.3, "centre_eV": -3.03, "lower_mark_eV": -8.2, "upper_mark_eV": -0.6}, "Ni 3d": {"electrons_per_atom": 8.9, "centre_eV": -2.52, "lower_mark_eV": -4.3, "upper_mark_eV": -1.1}, "Cu 3d": {"electrons_per_atom": 9.7, "centre_eV": -4.33, "lower_mark_eV": -5.5, "upper_mark_eV": -2.6}, "Si 3p": {"electrons_per_atom": 3.2, "centre_eV": -4.51, "lower_mark_eV": -7.9, "upper_mark_eV": -1.4}}, "states_at_the_fermi_level_per_eV_per_atom": 0.24, "mean_states_per_eV_per_atom_in_ranges_from_the_fermi_level": {"−1.5 to 0 eV": 0.53, "−0.3 to 0 eV": 0.24, "0 to 0.3 eV": 0.27, "0 to 1.5 eV": 0.23}, "shares_at_the_fermi_level_percent": {"Hf 5d": 43, "Ni 3d": 22, "Si 3p": 20, "Cu 3d": 5, "the rest": 9}, "states_at_the_fermi_level_per_eV_per_atom_of_its_element": {"Hf 5d": 0.52, "Ni 3d": 0.27, "Cu 3d": 0.066, "Si 3p": 0.12}}, "ground_state": {"method": "r²SCAN", "program": "our DFT code", "energy_above_hull_meV_per_atom": 0, "magnetic_order": "none"}, "notes_on_the_results": {"notes": ["Within 1.5 eV of the Fermi level the density of states, per eV and atom and averaged over about 0.1 eV, is highest (0.90) at −1.05 eV. Within 1.5 eV of the Fermi level it is lowest (0.10) at +0.90 eV."]}, "run_times": {"this_property": ["Our DFT code, r²SCAN single point with density of states (5 atoms, 10×10×10 k-mesh, 19×19×19 k-mesh for the density of states): 69 s on 4 vCPUs (AMD EPYC)."]}}